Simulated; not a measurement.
{"subject": "Diffusion of C along the coincidence interface of Ir(111) with N-terminated wurtzite AlN(000-1)", "series": ["Solutes and the host's own atoms diffusing along the coincidence interface of Ir(111) with N-terminated wurtzite AlN(000-1), in which the moving element changes", "Diffusion of C along interfaces of Ir (fcc), in which the liner or cap changes"], "method": "Plane-wave PAW r²SCAN, at a cutoff of 570 eV, with no spin–orbit coupling, zero-point energy, tunnelling or entropy. The periodic cell has 141 sites and one defect, 9.4 Å from its images. Its size is fixed, as are the atoms at its second interface, 13.2 Å away through the Ir and 10.3 Å on the other side. The perfect crystal's cell has 108 sites, and meshes that are about as dense. A learned potential proposed the defect's forms and the hops between them, some of several atoms at once, from 4.5 Å into the Ir, where heights are negative, to 1.0 Å beyond the interface. The guest wasn't tried on the sites of the AlN or inside that, where it may lie lower. An optimiser of ours then relaxed on r²SCAN's forces the forms that might be lowest, and the forms and saddles of the lowest routes, aiming at 0.03 eV/Å, on 6 k-points and with a Gaussian smearing of 0.25 eV. Those runs had no spin. Hops in which atoms pass from site to site in a ring round the cell were left out. Each relaxed hop was traced from end to end, in steps that move no atom by more than about 1 Å, so a short one may have no points but its ends and its top. No frequencies were calculated. Each energy is a single point on 31 k-points, with a search for lower electronic states, extrapolated from a smearing of 0.15 eV. There the program solves a few k-points and interpolates to the rest, and the search's trials take a coarser mesh. The other methods are such single points on r²SCAN's deciding structures, on 31 k-points, scaled to their own volume of Ir: PBEsol (480 eV, lengths × 0.9959) and RPBE (480 eV, lengths × 1.011). Lengths, charges and moments are r²SCAN's. A route is a chain of hops that carries C on without end, at least partly along the named direction, and its migration barrier is its highest point over that defect's lowest form. Each activation energy counts from the lowest state in its own cell, so where the interface binds the mover it can have a higher one than the crystal and still carry more. An activation energy adds the cost of forming that defect from the lowest state of C in the same cell, with the host's atoms taken from or given to the perfect crystal. C was made to travel only as an interstitial.", "known_errors": "In random cases without a gap, a second search, twice as hard and on another potential, changed the easiest direction's value by 0.03 eV on average (2% of the mean value), and by over 0.1 eV in 4 of 32, and the other direction's by 0.02 eV on average (1% of the mean value), and by over 0.1 eV in 3 of 32. In tests, mostly of metals' grain boundaries, a new search in a cell of about twice the area changed the easiest direction's value by 0.15 eV on average (8% of the mean value), and by over 0.1 eV in 7 of 12, and the other direction's by 0.13 eV on average (6% of the mean value), and by over 0.1 eV in 3 of 11. One ordered boundary or interface at 0 K isn't a real one, which is more disordered and has many routes.", "lab_check": "This sort missed its lab check, of activation energies along wires' interfaces. Differences between liners or caps were off by 0.39 eV, or 128% of their measured size. Real liners and caps are often amorphous, and ours are crystals.", "clean_interface": {"method": "r²SCAN", "surface_cells_of_wire_and_partner": [4, 3], "angle_between_their_shortest_lattice_vectors_deg": 30.0, "wire_strain_percent": 0, "partner_principal_strains_percent": [1.0, 1.0], "wire_thickness_A": 13.2, "partner_thickness_A": 10.2, "wire_atoms_in_a_full_layer": 12, "wire_atoms_added_at_the_interface": -3, "wires_outer_layers": [{"atoms": 9, "spacing_from_the_partners_first_layer_A": 2.0}], "pairs_across_the_interface": {"Ir-Al": {"shortest_A": 3.0, "within_3.14_A": {"pairs_per_nm2": 23.4, "mean_A": 3.01}}, "Ir-N": {"shortest_A": 2.09, "within_2.54_A": {"pairs_per_nm2": 11.7, "mean_A": 2.09}}}, "work_of_parting_one_layer_within_the_wire_J_m2": 5.05, "found_by": "learned potentials' searches over translations and the number of the wire's atoms, with the lowest forms relaxed in r²SCAN. The orientation and termination were chosen, and the interface was kept sharp."}, "in_the_perfect_crystal": [{"defect": "C on a site", "searched": {"PET-MAD": {"starts": 5, "forms": 1}, "r²SCAN": {"forms": 1}}, "forms": [{"form": "A", "C": {"neighbours_A": {"Ir": [1.99, 1.99, 1.99, 1.99, 2.05]}, "next_atom_beyond_those_A": 3.32, "Voronoi_volume_A3": 11.3, "from_the_nearest_Ir_site_A": 1.87, "Bader_charge_e": -0.59}, "over_the_lowest_form_eV": {"r²SCAN": 0.0}}], "lowest_form_over_the_lowest_state_of_C_here_eV": {"r²SCAN": 0.56, "PBEsol": 0.84, "RPBE": 0.58}}, {"defect": "C as an interstitial", "searched": {"PET-MAD": {"starts": 23, "forms": 2, "paths": 8}, "r²SCAN": {"forms": 2, "paths": 1}}, "forms": [{"form": "A", "C": {"neighbours_A": {"Ir": [2.03, 2.03, 2.03, 2.03, 2.03, 2.03]}, "next_atom_beyond_those_A": 3.37, "Voronoi_volume_A3": 8.4, "Bader_charge_e": -0.67}, "over_the_lowest_form_eV": {"r²SCAN": 0.0}}, {"form": "B", "C": {"neighbours_A": {"Ir": [1.9, 1.9, 1.9, 1.9]}, "next_atom_beyond_those_A": 3.2, "Voronoi_volume_A3": 10.2, "Bader_charge_e": -0.52}, "over_the_lowest_form_eV": {"r²SCAN": 0.63}}], "lowest_form_over_the_lowest_state_of_C_here_eV": {"r²SCAN": 0.0, "PBEsol": 0.0, "RPBE": 0.0}, "main_hops": [{"hop": 1, "between_forms": ["A", "B"], "atoms_that_move_A": [["C", 1.66]], "C_at_the_top": {"neighbours_A": {"Ir": [1.85, 1.85, 1.85]}, "next_atom_beyond_those_A": 2.44, "Voronoi_volume_A3": 9.5, "Bader_charge_e": -0.49}, "top_over_its_two_ends_eV": {"r²SCAN": [1.55, 0.92]}, "top_over_the_lowest_form_eV": {"r²SCAN": 1.55}}], "lowest_route_in_any_direction": {"hops_in_a_repeat": 2, "repeat_A": 2.72, "highest_hop": 1, "migration_barrier_eV": {"r²SCAN": 1.55, "PBEsol": 1.73, "RPBE": 1.49}}}], "at_the_interface": [{"defect": "C on a site", "searched": {"PET-MAD": {"starts": 17, "forms": 6}, "r²SCAN": {"forms": 1}}, "forms": [{"form": "A", "C": {"height_A": -0.57, "neighbours_A": {"N": [1.38]}, "next_atom_beyond_those_A": 1.94, "Voronoi_volume_A3": 12.7, "from_the_nearest_Ir_site_A": 1.19, "Bader_charge_e": 0.19}, "over_the_lowest_form_eV": {"r²SCAN": 0.0}}], "lowest_form_over_the_lowest_state_of_C_here_eV": {"r²SCAN": 0.89, "PBEsol": 0.9, "RPBE": 0.72}}, {"defect": "C as an interstitial", "searched": {"PET-MAD": {"starts": 75, "forms": 21, "paths": 247}, "r²SCAN": {"forms": 7, "paths": 9, "further_tops_looked_at": 12}}, "forms": [{"form": "A", "C": {"height_A": -1.28, "neighbours_A": {"Ir": [1.91, 2.0, 2.01, 2.02]}, "next_atom_beyond_those_A": 2.84, "Voronoi_volume_A3": 11.8, "Bader_charge_e": -0.44}, "over_the_lowest_form_eV": {"r²SCAN": 0.0}}, {"form": "B", "C": {"height_A": -1.45, "neighbours_A": {"Ir": [1.9, 1.96, 2.09, 2.11, 2.34]}, "next_atom_beyond_those_A": 2.8, "Voronoi_volume_A3": 11.2, "Bader_charge_e": -0.53}, "atoms_between_sites": ["C", "Ir"], "host_atoms_well_off_their_sites": 1, "over_the_lowest_form_eV": {"r²SCAN": 0.48}}, {"form": "C", "C": {"height_A": -1.12, "neighbours_A": {"Ir": [1.88, 1.92, 1.94, 2.09]}, "next_atom_beyond_those_A": 2.69, "Voronoi_volume_A3": 10.7, "Bader_charge_e": -0.61}, "over_the_lowest_form_eV": {"r²SCAN": 0.73}}], "lowest_form_over_the_lowest_state_of_C_here_eV": {"r²SCAN": 0.0, "PBEsol": 0.0, "RPBE": 0.0}, "main_hops": [{"hop": 1, "between_forms": ["A", "B"], "atoms_that_move_A": [["C", 1.56]], "C_at_the_top": {"height_A": -1.37, "neighbours_A": {"Ir": [1.84, 1.89, 1.98]}, "next_atom_beyond_those_A": 2.57, "Voronoi_volume_A3": 12.2, "Bader_charge_e": -0.42}, "top_over_its_two_ends_eV": {"r²SCAN": [0.58, 0.09]}, "top_over_the_lowest_form_eV": {"r²SCAN": 0.58}}, {"hop": 2, "between_forms": ["C", "C"], "atoms_that_move_A": [["C", 0.33]], "C_at_the_top": {"height_A": -1.12, "neighbours_A": {"Ir": [1.89, 1.92, 1.92, 2.1]}, "next_atom_beyond_those_A": 2.68, "Voronoi_volume_A3": 10.6, "Bader_charge_e": -0.62}, "top_over_its_two_ends_eV": {"r²SCAN": [0.0, 0.0]}, "top_over_the_lowest_form_eV": {"r²SCAN": 0.74}}, {"hop": 3, "between_forms": ["B", "B"], "atoms_that_move_A": [["C", 0.99], ["Ir", 0.92], ["Ir", 0.86]], "C_at_the_top": {"height_A": -1.82, "neighbours_A": {"Ir": [1.93, 1.98, 2.03, 2.05, 2.09, 2.37]}, "next_atom_beyond_those_A": 3.14, "Voronoi_volume_A3": 9.4, "Bader_charge_e": -0.62}, "top_over_its_two_ends_eV": {"r²SCAN": [0.26, 0.26]}, "top_over_the_lowest_form_eV": {"r²SCAN": 0.75}}, {"hop": 4, "between_forms": ["A", "C"], "atoms_that_move_A": [["C", 2.06]], "C_at_the_top": {"height_A": -1.37, "neighbours_A": {"Ir": [1.9, 1.94, 2.0]}, "next_atom_beyond_those_A": 2.52, "Voronoi_volume_A3": 12.4, "Bader_charge_e": -0.45}, "top_over_its_two_ends_eV": {"r²SCAN": [1.1, 0.37]}, "top_over_the_lowest_form_eV": {"r²SCAN": 1.1}}], "lowest_route_along_[-101]": {"hops_in_a_repeat": 6, "repeat_A": {"[-101]": 2.72, "[1-21]": 4.71}, "highest_hop": 4, "migration_barrier_eV": {"r²SCAN": 1.1, "PBEsol": 1.07, "RPBE": 1.02}}, "lowest_route_along_[1-21]": {"hops_in_a_repeat": 6, "repeat_A": {"[-101]": 2.72, "[1-21]": 4.71}, "highest_hop": 4, "migration_barrier_eV": {"r²SCAN": 1.1, "PBEsol": 1.07, "RPBE": 1.02}}}], "result": {"in the perfect crystal": {"carried_in_r²SCAN_by": "C as an interstitial", "activation_energy_eV": {"r²SCAN": 1.55, "PBEsol": 1.73, "RPBE": 1.49}}, "along [-101]": {"carried_in_r²SCAN_by": "C as an interstitial", "activation_energy_eV": {"r²SCAN": 1.1, "PBEsol": 1.07, "RPBE": 1.02}}, "along [1-21]": {"carried_in_r²SCAN_by": "C as an interstitial", "activation_energy_eV": {"r²SCAN": 1.1, "PBEsol": 1.07, "RPBE": 1.02}}, "segregation_energy_eV_negative_if_bound": {"r²SCAN": -1.71, "PBEsol": -1.57, "RPBE": -1.45}, "easiest_top_over_the_lowest_state_in_the_perfect_crystal_eV": {"r²SCAN": -0.61, "PBEsol": -0.5, "RPBE": -0.44}, "easiest_direction_less_the_perfect_crystal_eV": {"r²SCAN": -0.45, "PBEsol": -0.66, "RPBE": -0.47}, "agreement": "The methods agree on the sign. In r²SCAN, PBEsol and RPBE the activation energy is lower along the interface. They span 0.21 eV, or 32% of the largest.", "with_the_segregation_energy_counted": {"about": "That difference plus the segregation energy is the change in the activation energy of the flux of C, while it's dilute and in equilibrium with the perfect crystal. A strongly bound one soon fills its sites, and then gains less.", "easiest_direction_less_the_perfect_crystal_eV": {"r²SCAN": -2.16, "PBEsol": -2.24, "RPBE": -1.93}, "agreement": "The methods agree on the sign. In r²SCAN, PBEsol and RPBE that flux has a lower activation energy along the interface. They span 0.31 eV, or 14% of the largest."}, "log10_rates": {"about": "The common logarithm of (kT/h) exp(−E/kT), per second, with that activation energy as E. The prefactor is assumed, and entropies and correlation are left out, so it may be off by a few powers of ten.", "at_100_C": {"easiest direction": {"r²SCAN": -2.0, "PBEsol": -1.6, "RPBE": -0.9, "spread": 1.1}, "perfect crystal": {"r²SCAN": -8.0, "PBEsol": -10.5, "RPBE": -7.2, "spread": 3.3}}, "at_400_C": {"easiest direction": {"r²SCAN": 4.9, "PBEsol": 5.1, "RPBE": 5.5, "spread": 0.6}, "perfect crystal": {"r²SCAN": 1.5, "PBEsol": 0.2, "RPBE": 2.0, "spread": 1.8}}}}, "structures": {"of": "C as an interstitial, at the interface, relaxed in r²SCAN", "cell_A": [[8.1561, 4.7089, 0.0], [-8.1561, 4.7089, 0.0], [0.0, 0.0, 23.4527]], "interface_at_z_A": 11.73, "symbols": "Ir Ir Ir Ir N N N Al Al Al Ir Ir Ir Ir N N N Al Al Al Ir Ir Ir Ir N N N Al Al Al Ir Ir Ir Ir Ir Ir Ir Ir Ir Ir Ir Ir Ir Ir Ir Ir N N N Al Al Al N N N Al Al Al N N N Al Al Al Ir Ir Ir Ir Ir Ir Ir Ir Ir Ir Ir Ir Ir Ir Ir Ir Ir Ir Ir N N N Al Al Al N N N Al Al Al N N N Al Al Al Ir Ir Ir Ir Ir Ir Ir Ir Ir Ir Ir Ir Ir Ir Ir Ir Ir Ir Ir N N N Al Al Al N N N Al Al Al N N N Al Al Al Ir Ir Ir C", "lowest_form_A": [[0.44, 2.36, 23.18], [-0.91, 4.7, 23.17], [1.83, 4.71, 23.18], [3.16, 2.33, 23.18], [-0.91, 4.7, 20.17], [4.53, 1.56, 20.08], [1.81, 3.13, 20.09], [0.01, 3.1, 20.73], [2.68, 4.7, 20.73], [2.74, 1.59, 20.73], [-2.28, 7.07, 23.18], [-3.63, 9.41, 23.17], [-0.89, 9.42, 23.18], [0.45, 7.04, 23.18], [-3.63, 9.41, 20.17], [1.81, 6.27, 20.08], [-0.91, 7.84, 20.09], [-2.7, 7.81, 20.73], [-0.04, 9.41, 20.73], [0.02, 6.3, 20.73], [3.16, 7.07, 23.18], [1.81, 9.41, 23.17], [4.55, 9.42, 23.18], [5.88, 7.04, 23.18], [1.81, 9.41, 20.17], [7.25, 6.27, 20.08], [4.53, 7.84, 20.09], [2.73, 7.81, 20.73], [5.4, 9.41, 20.73], [5.45, 6.3, 20.73], [1.82, 1.56, 1.92], [0.44, 3.91, 1.92], [-2.27, 3.94, 1.93], [4.53, 1.57, 1.94], [3.18, 0.77, 4.15], [1.81, 3.14, 4.12], [-0.92, 3.15, 4.15], [0.46, 0.79, 4.15], [1.82, 4.72, 6.33], [3.18, 2.37, 6.35], [0.44, 2.36, 6.34], [-0.91, 4.72, 6.35], [3.18, 3.93, 8.55], [4.55, 1.58, 8.62], [1.77, 1.64, 8.53], [0.46, 4.0, 8.52], [-0.01, 3.11, 12.82], [-0.0, -0.02, 12.81], [2.75, 1.51, 12.8], [-0.9, 4.68, 13.29], [4.54, 1.53, 13.3], [1.83, 3.11, 13.23], [-0.91, 4.69, 15.18], [4.54, 1.54, 15.2], [1.82, 3.12, 15.15], [0.01, 3.13, 15.74], [2.73, 4.68, 15.75], [2.72, 1.55, 15.74], [0.0, 3.13, 17.64], [2.73, 4.69, 17.64], [2.71, 1.55, 17.64], [-0.9, 4.7, 18.23], [4.53, 1.56, 18.2], [1.81, 3.13, 18.21], [-0.4, 3.09, 10.77], [0.16, 0.39, 10.79], [3.02, 1.12, 10.75], [-0.9, 6.27, 1.93], [-2.28, 8.62, 1.93], [-4.99, 8.64, 1.93], [1.81, 6.28, 1.94], [0.45, 5.48, 4.14], [-0.91, 7.85, 4.12], [-3.64, 7.86, 4.15], [-2.26, 5.5, 4.15], [-0.91, 9.42, 6.36], [0.45, 7.07, 6.34], [-2.26, 7.07, 6.36], [-3.62, 9.43, 6.36], [0.45, 8.56, 8.57], [1.82, 6.28, 8.6], [-0.96, 6.3, 8.6], [-2.24, 8.67, 8.57], [-2.75, 7.81, 12.73], [-2.68, 4.7, 12.7], [0.02, 6.22, 12.74], [-3.62, 9.39, 13.28], [1.82, 6.26, 13.3], [-0.92, 7.8, 13.22], [-3.62, 9.4, 15.18], [1.82, 6.26, 15.19], [-0.91, 7.82, 15.14], [-2.71, 7.83, 15.75], [0.0, 9.39, 15.74], [-0.01, 6.26, 15.75], [-2.72, 7.84, 17.64], [0.01, 9.4, 17.64], [-0.01, 6.26, 17.64], [-3.62, 9.41, 18.24], [1.81, 6.27, 18.2], [-0.91, 7.84, 18.21], [-3.36, 7.88, 10.73], [-2.36, 5.27, 10.72], [0.32, 5.72, 10.73], [4.54, 6.27, 1.93], [3.16, 8.62, 1.93], [0.45, 8.64, 1.92], [7.25, 6.28, 1.94], [5.89, 5.48, 4.14], [4.53, 7.85, 4.13], [1.8, 7.85, 4.14], [3.18, 5.51, 4.15], [4.53, 9.42, 6.37], [5.89, 7.07, 6.36], [3.17, 7.08, 6.37], [1.81, 9.42, 6.35], [5.89, 8.62, 8.57], [7.2, 6.29, 8.59], [4.49, 6.32, 8.6], [3.18, 8.68, 8.61], [2.68, 7.82, 12.72], [2.73, 4.72, 12.73], [5.46, 6.23, 12.74], [1.82, 9.39, 13.3], [7.24, 6.25, 13.33], [4.53, 7.83, 13.17], [1.81, 9.39, 15.19], [7.25, 6.26, 15.21], [4.53, 7.83, 15.11], [2.73, 7.83, 15.74], [5.44, 9.39, 15.74], [5.43, 6.26, 15.74], [2.72, 7.84, 17.64], [5.44, 9.4, 17.64], [5.43, 6.26, 17.64], [1.81, 9.4, 18.23], [7.25, 6.27, 18.19], [4.53, 7.84, 18.21], [2.05, 7.81, 10.73], [3.03, 5.25, 10.73], [5.73, 5.7, 10.74], [1.22, 1.94, 10.45]], "top_of_the_easiest_route_A": [[0.44, 2.36, 23.18], [-0.91, 4.7, 23.17], [1.83, 4.71, 23.18], [3.16, 2.33, 23.18], [-0.91, 4.7, 20.17], [4.53, 1.56, 20.08], [1.81, 3.13, 20.09], [0.01, 3.1, 20.73], [2.68, 4.7, 20.73], [2.74, 1.59, 20.73], [-2.28, 7.07, 23.18], [-3.63, 9.41, 23.17], [-0.89, 9.42, 23.18], [0.45, 7.04, 23.18], [-3.63, 9.41, 20.17], [1.81, 6.27, 20.08], [-0.91, 7.84, 20.09], [-2.7, 7.81, 20.73], [-0.04, 9.41, 20.73], [0.02, 6.3, 20.73], [3.16, 7.07, 23.18], [1.81, 9.41, 23.17], [4.55, 9.42, 23.18], [5.88, 7.04, 23.18], [1.81, 9.41, 20.17], [7.25, 6.27, 20.08], [4.53, 7.84, 20.09], [2.73, 7.81, 20.73], [5.4, 9.41, 20.73], [5.45, 6.3, 20.73], [1.83, 1.57, 1.93], [0.45, 3.92, 1.93], [-2.26, 3.94, 1.92], [4.54, 1.58, 1.94], [3.2, 0.79, 4.13], [1.83, 3.15, 4.12], [-0.9, 3.16, 4.14], [0.48, 0.81, 4.15], [1.84, 4.72, 6.35], [3.2, 2.38, 6.36], [0.47, 2.38, 6.36], [-0.88, 4.73, 6.36], [3.23, 3.92, 8.58], [4.57, 1.59, 8.61], [1.84, 1.61, 8.58], [0.53, 3.98, 8.56], [-0.06, 3.08, 12.75], [-0.08, -0.11, 12.86], [2.67, 1.47, 12.68], [-0.94, 4.65, 13.29], [4.46, 1.51, 13.3], [1.78, 3.09, 13.17], [-0.94, 4.66, 15.18], [4.49, 1.52, 15.19], [1.79, 3.1, 15.11], [-0.02, 3.1, 15.74], [2.69, 4.66, 15.74], [2.67, 1.53, 15.74], [-0.01, 3.12, 17.64], [2.71, 4.68, 17.64], [2.69, 1.54, 17.64], [-0.92, 4.68, 18.24], [4.51, 1.54, 18.2], [1.8, 3.12, 18.21], [-0.6, 3.18, 10.74], [-0.35, -0.46, 10.82], [3.12, 0.96, 10.71], [-0.89, 6.27, 1.92], [-2.27, 8.63, 1.93], [-4.98, 8.65, 1.92], [1.82, 6.28, 1.94], [0.47, 5.5, 4.16], [-0.89, 7.86, 4.12], [-3.63, 7.87, 4.15], [-2.24, 5.52, 4.15], [-0.89, 9.45, 6.36], [0.48, 7.08, 6.34], [-2.24, 7.09, 6.36], [-3.6, 9.44, 6.36], [0.56, 8.6, 8.48], [1.84, 6.28, 8.61], [-0.9, 6.29, 8.57], [-2.15, 8.66, 8.63], [-2.82, 7.79, 12.79], [-2.74, 4.7, 12.72], [-0.02, 6.2, 12.78], [-3.67, 9.38, 13.3], [1.78, 6.24, 13.31], [-0.99, 7.74, 13.31], [-3.66, 9.38, 15.19], [1.78, 6.24, 15.2], [-0.96, 7.78, 15.2], [-2.77, 7.81, 15.76], [-0.04, 9.36, 15.74], [-0.04, 6.22, 15.76], [-2.75, 7.83, 17.65], [-0.01, 9.39, 17.64], [-0.02, 6.24, 17.66], [-3.64, 9.4, 18.24], [1.8, 6.26, 18.2], [-0.93, 7.82, 18.21], [-3.34, 7.85, 10.76], [-2.39, 5.27, 10.73], [0.31, 5.77, 10.75], [4.55, 6.28, 1.92], [3.17, 8.63, 1.92], [0.46, 8.65, 1.92], [7.26, 6.28, 1.94], [5.91, 5.49, 4.14], [4.54, 7.86, 4.11], [1.81, 7.87, 4.14], [3.19, 5.52, 4.14], [4.55, 9.43, 6.35], [5.89, 7.09, 6.32], [3.19, 7.08, 6.35], [1.85, 9.45, 6.33], [5.92, 8.63, 8.56], [7.29, 6.32, 8.56], [4.52, 6.33, 8.56], [3.23, 8.69, 8.59], [2.65, 7.8, 12.74], [2.7, 4.7, 12.73], [5.42, 6.22, 12.76], [1.74, 9.36, 13.27], [7.22, 6.22, 13.31], [4.5, 7.82, 13.2], [1.77, 9.38, 15.17], [7.22, 6.24, 15.2], [4.5, 7.82, 15.13], [2.69, 7.82, 15.74], [5.41, 9.37, 15.74], [5.4, 6.25, 15.74], [2.7, 7.83, 17.64], [5.43, 9.39, 17.64], [5.41, 6.25, 17.64], [1.79, 9.39, 18.24], [7.23, 6.26, 18.2], [4.51, 7.83, 18.21], [2.1, 7.85, 10.74], [3.04, 5.27, 10.74], [5.66, 5.73, 10.77], [-0.04, 1.36, 10.36]]}, "run_times": ["search for forms and paths on the learned potential PET-MAD, 21 runs (108 to 142 atoms): 2 to 1,067 s each on 8 vCPUs (AMD EPYC, Intel Xeon).", "search for forms and paths on the learned potential PET-MAD, 2 runs (142 atoms): 68 to 1,975 s each on 16 vCPUs (AMD EPYC 9755, Intel Xeon).", "force constants on the learned potential PET-MAD, from which DFT's optimiser starts, 14 runs (141 to 142 atoms): 35 to 178 s each on 8 vCPUs (AMD EPYC, Intel Xeon).", "r²SCAN relaxations of forms, paths and saddles in the DFT code, 7 runs (108 to 142 atoms): 224 to 2,186 s each on 8 vCPUs (AMD EPYC, AMD EPYC 9755).", "r²SCAN single point, with a search for lower electronic states, in the DFT code, 5 runs (108 to 141 atoms): 472 to 705 s each on 16 vCPUs (AMD EPYC, AMD EPYC 9755, Intel Xeon 6975P-C).", "PBEsol stresses of the perfect crystal, for its lattice, in the DFT code (1 atoms): 5 s on 16 vCPUs (AMD EPYC).", "PBEsol single point, with a search for lower electronic states, in the DFT code, 6 runs (108 to 142 atoms): 22 to 29 s each on one H100.", "RPBE stresses of the perfect crystal, for its lattice, in the DFT code (1 atoms): 5 s on 16 vCPUs (AMD EPYC).", "RPBE single point, with a search for lower electronic states, in the DFT code, 6 runs (108 to 142 atoms): 24 to 37 s each on one H100.", "r²SCAN relaxations of forms, paths and saddles in the DFT code, 17 runs (142 atoms): 20 to 97 s each on one H100.", "r²SCAN single point, with a search for lower electronic states, in the DFT code, 7 runs (142 atoms): 45 to 55 s each on one H100.", "r²SCAN single point, with a search for lower electronic states, in the DFT code, 2 runs (108 to 141 atoms): 47 to 49 s each on one H200.", "PBEsol single point, with a search for lower electronic states, in the DFT code, 2 runs (108 to 141 atoms): 20 to 21 s each on one H200.", "RPBE single point, with a search for lower electronic states, in the DFT code, 2 runs (108 to 141 atoms): 23 to 27 s each on one H200."]}